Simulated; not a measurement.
{"material": "amorphous As₁₄Ge₆Te₈₀", "family": "chalcogenide glasses", "design": {"Ge": 6, "As": 14, "Sb": 0, "Si": 0, "Ga": 0, "chalcogens": {"Te": 100}}, "nominal_atomic_percent": {"As": 14, "Ge": 6, "Te": 80.0}, "method": "One small cell of this glass, which a learned potential quenched from the melt. r²SCAN-D3 in the DFT code relaxed the atoms without spin, in a cell whose volume the potential had set, and HSE06 was run on the result. A gap lies between a cell's highest filled and lowest empty levels at Γ. The gap without tail states leaves about four orbitals per hundred atoms out of each band. The formation energy is from the elements' crystals, with no correction. The quench is many orders of magnitude faster than any real melt's, and the glass has no hydrogen or pores, so a deposited film may be denser or lighter. This composition may crystallise or unmix when it is really melted. In tests r²SCAN-D3 lowered the potential's resting cells by 20 to 75 meV/atom, so the potential's structures are approximate.", "check_against_measurements": "None of these values has been checked against measurements.", "atoms_in_the_cell": {"As": 10, "Ge": 5, "Te": 62}, "shows_crystalline_order": false, "formation_energy_ev_per_atom": 0.103, "r2scan_gap_ev": 0.324, "r2scan_gap_without_tail_states_ev": 0.894, "hse06_gap_ev": 0.465, "hse06_gap_without_tail_states_ev": 1.186, "relaxation": {"converged": true, "steps": 15, "energy_change_ev": -3.355, "largest_force_left_ev_per_angstrom": 0.052}, "structure_from_the_learned_potential": {"cubic_cell_side_angstrom": 13.907, "positions_angstrom": {"As": [[8.773, 1.971, 12.879], [8.549, 10.704, 0.077], [4.167, 5.833, 13.125], [5.416, 12.96, 12.675], [0.062, 2.658, 3.78], [7.817, 4.981, 13.816], [12.36, 9.19, 10.762], [13.382, 6.337, 4.435], [5.491, 0.556, 6.248], [9.37, 13.508, 12.186]], "Ge": [[1.647, 13.145, 2.555], [6.42, 3.613, 1.428], [6.578, 8.789, 9.442], [12.268, 12.826, 7.126], [11.495, 9.571, 5.269]], "Te": [[9.489, 4.015, 9.374], [12.87, 4.413, 10.191], [10.709, 0.471, 10.102], [4.099, 12.778, 8.708], [2.402, 7.497, 0.265], [8.741, 2.795, 6.978], [3.885, 3.982, 1.07], [0.077, 4.854, 2.318], [12.231, 2.695, 12.288], [7.439, 11.955, 3.818], [4.271, 11.548, 4.546], [3.139, 5.461, 5.565], [8.728, 9.251, 10.829], [13.457, 0.706, 2.041], [11.42, 2.81, 4.596], [11.731, 8.113, 13.091], [7.253, 12.698, 10.82], [6.508, 6.748, 4.207], [6.382, 10.881, 7.787], [3.783, 0.77, 2.621], [8.689, 8.575, 1.592], [3.329, 1.676, 5.169], [9.619, 12.224, 1.982], [1.044, 4.638, 7.136], [0.848, 2.94, 13.501], [0.882, 8.22, 10.34], [0.029, 10.056, 0.75], [12.907, 8.671, 7.284], [9.811, 5.313, 1.594], [4.354, 8.743, 10.777], [6.534, 6.44, 8.294], [1.465, 0.482, 8.572], [3.37, 11.707, 11.194], [4.537, 9.393, 6.232], [1.862, 7.729, 4.527], [11.424, 6.233, 7.594], [1.919, 0.582, 12.302], [6.932, 1.159, 0.669], [2.405, 11.487, 0.689], [13.001, 1.432, 7.241], [4.182, 1.951, 11.395], [0.367, 11.46, 8.213], [6.011, 2.762, 7.603], [7.299, 2.903, 10.842], [9.137, 6.642, 5.819], [12.063, 12.078, 4.619], [6.819, 4.005, 3.981], [9.03, 9.395, 6.131], [5.929, 10.899, 0.347], [9.989, 12.37, 8.274], [1.411, 11.817, 4.781], [7.441, 0.768, 4.405], [4.153, 5.991, 9.67], [2.76, 3.103, 9.059], [10.289, 2.612, 2.019], [12.167, 12.072, 13.803], [0.84, 5.845, 11.763], [4.044, 8.006, 2.509], [9.782, 6.765, 11.503], [6.382, 7.155, 0.252], [13.275, 11.659, 11.135], [11.93, 8.135, 3.139]]}}, "structure_relaxed_by_dft": {"cubic_cell_side_angstrom": 13.907, "positions_angstrom": {"As": [[8.701, 2.037, 12.778], [8.397, 10.664, 0.057], [3.383, 6.062, 13.27], [5.392, 13.07, 12.423], [13.809, 2.594, 3.99], [7.5, 5.274, 13.691], [12.503, 8.841, 10.777], [13.776, 6.21, 4.506], [6.011, 0.692, 6.542], [9.352, 13.662, 11.948]], "Ge": [[1.871, 13.184, 2.894], [6.131, 3.734, 1.129], [6.775, 8.652, 9.562], [11.979, 12.831, 6.917], [11.678, 9.38, 5.205]], "Te": [[9.323, 4.564, 9.828], [12.688, 4.81, 9.787], [10.791, 0.62, 9.878], [3.569, 12.478, 8.587], [1.968, 7.692, 0.776], [9.191, 3.17, 7.355], [3.533, 4.065, 1.048], [0.257, 4.7, 2.379], [12.089, 3.002, 11.91], [7.964, 11.96, 4.18], [4.808, 11.773, 4.464], [3.194, 4.687, 5.504], [9.411, 8.926, 10.142], [13.587, 0.55, 2.325], [11.172, 2.632, 4.265], [11.917, 8.305, 13.285], [7.272, 12.742, 10.629], [6.632, 6.623, 4.084], [6.353, 10.712, 7.99], [3.832, 1.05, 2.96], [8.054, 8.757, 1.891], [3.472, 1.563, 5.674], [9.755, 12.066, 1.814], [0.969, 4.346, 7.133], [0.543, 3.006, 13.386], [1.204, 8.157, 10.416], [13.551, 10.723, 0.948], [12.924, 8.444, 7.333], [9.583, 5.548, 1.42], [4.37, 8.42, 10.827], [6.3, 6.551, 7.983], [1.257, 0.207, 8.915], [3.607, 11.493, 11.164], [5.262, 9.367, 5.76], [2.173, 7.489, 5.066], [11.688, 5.846, 7.007], [2.086, 0.743, 12.898], [6.85, 1.25, 0.555], [2.305, 11.564, 0.854], [12.646, 1.425, 6.978], [4.085, 1.934, 11.411], [13.873, 11.357, 8.037], [6.417, 3.214, 7.278], [7.202, 3.053, 10.872], [9.071, 6.432, 5.969], [12.142, 11.866, 4.522], [6.51, 3.871, 3.727], [9.157, 9.222, 5.714], [5.856, 11.284, 0.482], [9.672, 12.628, 8.062], [1.933, 11.81, 5.106], [7.652, 0.821, 4.547], [4.632, 5.656, 10.027], [2.61, 2.658, 9.045], [10.443, 2.898, 1.565], [11.838, 12.435, 13.48], [1.093, 5.599, 11.674], [3.986, 7.524, 2.819], [9.656, 7.019, 12.163], [6.13, 7.574, 0.24], [12.698, 11.479, 10.753], [12.33, 7.93, 3.134]]}}, "run_times": ["a learned potential's quench at 0.5 K/ps in LAMMPS, 4 melts to a run, 4 runs (400 atoms): 4,090 to 6,691 s each on 4 vCPUs (AMD EPYC, Intel Xeon).", "a learned potential's quench of 6 small cells in LAMMPS (83 atoms): 323 s on 4 vCPUs (AMD EPYC).", "r²SCAN-D3 relaxation, 6 runs (77 to 83 atoms): 162 to 486 s each on 16 vCPUs (AMD EPYC, Intel Xeon).", "r²SCAN-D3 single point, 6 runs (77 to 83 atoms): 9 to 21 s each on 16 vCPUs (AMD EPYC, Intel Xeon).", "HSE06 single point, 6 runs (77 to 83 atoms): 25 to 51 s each on 16 vCPUs (AMD EPYC)."]}